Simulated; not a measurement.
{"material": "R-3m B(01-12) on F-43m BeSe(110)", "family": "junctions of semiconductors and insulators", "design": {"substrate": "BeSe", "film": "B", "fit": 1}, "method": "One abrupt interface between two stoichiometric slabs in vacuum, at 0 K, with the film strained to the substrate. Indices are on the axes of each space group's standard setting. Each crystal was relaxed beforehand in r²SCAN+rVV10 in VASP. The learned potential PET-MAD ranked its faces and endings, and with D3 chose the arrangement, and but for magnetic metals and some other magnets set the film's thinning and inner displacements and each slab's far face, which DFT holds as they are. r²SCAN+rVV10 in our DFT code (PAW, 480 eV, dipole correction) relaxed up to 6 Å on each side of the interface, and the same atoms of each slab alone, for up to three pairs of endings. The values are those of the pair with the highest work of separation less the cost of its two cuts, which is the potential's less what the bare slabs gain in DFT. Band edges are those of the unstrained bulk crystals in HSE06, plus any spin–orbit shift from r²SCAN in VASP, lined up by the atoms' potentials in each slab's middle, and followed to the interface along any field there.", "check_against_measurements": {"summary": "The valence offsets were compared with published measurements on 103 pairs, whatever face was measured, and the conduction offsets on 40, many of them derived from measured gaps. They were 0.91 and 0.93 eV off (root mean square). Half of the valence offsets were within 0.38 eV, but 19 missed by over 1 eV, and the worst by 3.9 eV. Sorted afterwards, those with a face that is said to be made neutral by a partly filled plane, or with a warning of a field, did no better than predicting no change, and those with a gap of over 6 eV were about 1.2 eV off. The work and the dipole are unchecked. About a fifth of the library was added after this comparison: most of its magnets, ordered alloys and semimetals, every crystal of over 24 atoms, and those with Pr, Nd or a noble gas.", "properties": {"valence offset": {"bar": "missed, with a mean error in a change of 0.92 eV, against a bar of 0.35 and 1.76 for predicting no change", "least_change_taken_as_resolved": "0.95 eV"}, "conduction offset": {"bar": "missed, with a mean error in a change of 0.70 eV, against a bar of 0.35 and 1.42 for predicting no change", "least_change_taken_as_resolved": "0.95 eV"}}}, "known_limit": "Our DFT code often warns that a k-mesh, which is shifted off Γ, lacks the crystal's symmetry. For 107 bulk crystals with that warning, the HSE06 gaps were within 0.1 eV of VASP's. Its effect on the slabs is untested.", "warnings": ["Nothing tests how far the two crystals would react in time, or whether this interface could be grown. Other faces, endings or oxygen contents can give very different values."], "substrate": {"formula": "BeSe", "space_group": "F-43m", "lattice_lengths_A": [5.156, 5.156, 5.156], "face": "(110)", "cells_in_the_ending": 1, "outer_planes_before_relaxing": "BeSe, BeSe at 1.8 Å", "on_the_relaxed_bare_face": "each element's outermost atom lies at a depth of 0.0 Å for Se and 0.5 Å for Be", "hse06_gap_eV": 3.34, "r2scan_rvv10_gap_without_spin_orbit_coupling_eV": 3.06, "spin_orbit_coupling_included": true, "bare_ionisation_energy_eV": 6.39, "bare_electron_affinity_eV": 3.05}, "film": {"formula": "B", "space_group": "R-3m", "lattice_lengths_A": [4.896, 4.896, 12.508], "face": "(01-12)", "cells_in_the_ending": 1, "outer_planes_before_relaxing": "B, B₂ at 0.4 Å, B₂ at 1.0 Å, B₂ at 1.6 Å", "note": "The lattice lengths are the unstrained crystal's, and the bare levels the strained film's.", "hse06_gap_eV": 2.05, "r2scan_rvv10_gap_without_spin_orbit_coupling_eV": 1.59, "spin_orbit_coupling_included": false, "bare_ionisation_energy_eV": 5.51, "bare_electron_affinity_eV": 3.45}, "fit": "3 cells of B(01-12) on 4 of BeSe(110), with [01-1-1] along [001], in 75.2 Å² and 260 atoms; the film is strained by +2.4% and −0.7% in the plane and −0.2% along its normal", "values": {"valence_offset_eV": 1.36, "conduction_offset_eV": 0.08, "work_of_separation_J_per_m2": 1.63, "shortest_distance_across_A": 1.81, "interface_dipole_eV": 0.48, "alignment": "between types I and II, as the two conduction edges are nearly level"}, "standard_errors": {}, "definitions": {"valence_offset_eV": "The film's valence edge less the substrate's.", "conduction_offset_eV": "The film's conduction edge less the substrate's.", "work_of_separation_J_per_m2": "The energy to part the interface into two relaxed slabs, with the film still strained.", "shortest_distance_across_A": "The shortest distance between an atom of the substrate and one of the film.", "interface_dipole_eV": "How far joining raises the film's levels against the substrate's, from where a common vacuum level puts them."}, "search": ["the learned potential PET-MAD, with D3's dispersion, relaxed 32 placings, and has a work of separation of 1.92 J/m² for this one", "BeSe ends, before relaxing and in one cell of its face, in BeSe, BeSe at 1.8 Å", "B ends, before relaxing and in one cell of its face, in B, B₂ at 0.4 Å, B₂ at 1.0 Å, B₂ at 1.6 Å"], "other_endings": [], "bonding": "shortest distance across 1.81 Å (B–Be, the film's atom first); contacts within 1.17 times their covalent radii and 0.7 Å of both atoms' shortest: B–Be 4.0 per nm² at 1.81–1.83 Å, B–Se 6.7 per nm² at 2.05–2.15 Å", "structure": {"cell_A": [[0.0, 5.156, 0.0], [-14.582, 0.0, 0.0], [0.0, 0.0, 48.0]], "symbols": "Be Se Be Se Be Se Be Se Be Se Be Se Be Se Be Se Be Se Be Se Be Se Be Se Be Se Be Se Be Se Be Se Be Se Be Se Be Se Be Se Be Se Be Se Be Se Be Se Be Se Be Se Be Se Be Se Be Se Be Se Be Se Be Se Be Se Be Se Be Se Be Se Be Se Be Se Be Se Be Se B B B B B B B B B B B B B B B B B B B B B B B B B B B B B B B B B B B B B B B B B B B B B B B B B B B B B B B B B B B B B B B B B B B B B B B B B B B B B B B B B B B B B B B B B B B B B B B B B B B B B B B B B B B B B B B B B B B B B B B B B B B B B B B B B B B B B B B B B B B B B B B B B B B B B B B B B B B B B B B B B B B B B B B B B B B B B B B B B B B B", "substrate_atoms": 80, "positions_from_the_learned_potential_A": [[-9.11, 2.21, 7.21], [-10.93, 1.21, 6.66], [-10.93, 0.01, 8.54], [-9.11, 3.87, 8.6], [-9.11, 2.57, 10.43], [-10.94, 1.28, 10.41], [-10.94, 0.0, 12.23], [-9.11, 3.87, 12.23], [-9.11, 2.58, 14.05], [-10.94, 1.29, 14.05], [-10.94, 0.0, 15.88], [-9.11, 3.87, 15.88], [-9.11, 2.58, 17.7], [-10.94, 1.29, 17.7], [-10.93, 0.0, 19.51], [-9.12, 3.88, 19.48], [-9.16, 2.56, 21.23], [-10.94, 1.29, 21.35], [-10.91, 0.24, 23.35], [-9.32, 3.91, 22.97], [-5.47, 2.21, 7.21], [-7.29, 1.21, 6.66], [-7.29, 0.01, 8.54], [-5.47, 3.87, 8.6], [-5.47, 2.57, 10.43], [-7.29, 1.28, 10.41], [-7.29, 0.0, 12.23], [-5.47, 3.87, 12.23], [-5.47, 2.58, 14.05], [-7.29, 1.29, 14.05], [-7.29, 0.0, 15.88], [-5.47, 3.87, 15.88], [-5.47, 2.58, 17.7], [-7.29, 1.29, 17.7], [-7.27, 5.13, 19.47], [-5.46, 3.84, 19.62], [-5.57, 2.53, 21.51], [-7.33, 1.26, 21.24], [-7.66, 0.2, 23.12], [-5.99, 3.6, 23.58], [-1.82, 2.21, 7.21], [-3.64, 1.21, 6.66], [-3.64, 0.01, 8.54], [-1.82, 3.87, 8.6], [-1.82, 2.57, 10.43], [-3.64, 1.28, 10.41], [-3.65, 0.0, 12.23], [-1.82, 3.87, 12.23], [-1.82, 2.58, 14.05], [-3.65, 1.29, 14.05], [-3.65, 0.0, 15.88], [-1.82, 3.87, 15.88], [-1.82, 2.58, 17.7], [-3.65, 1.29, 17.7], [-3.65, 5.16, 19.5], [-1.82, 3.88, 19.57], [-1.79, 2.59, 21.41], [-3.63, 1.31, 21.31], [-3.11, 0.34, 23.16], [-1.63, 3.7, 23.47], [-12.76, 2.21, 7.21], [-14.58, 1.21, 6.66], [-14.58, 0.01, 8.54], [-12.76, 3.87, 8.6], [-12.76, 2.57, 10.43], [-14.58, 1.28, 10.41], [-14.58, 0.0, 12.23], [-12.76, 3.87, 12.23], [-12.76, 2.58, 14.05], [-14.58, 1.29, 14.05], [-14.58, 0.0, 15.88], [-12.76, 3.87, 15.88], [-12.76, 2.58, 17.7], [-14.58, 1.29, 17.7], [-0.01, 5.15, 19.46], [-12.75, 3.89, 19.47], [-12.7, 2.59, 21.23], [-14.57, 1.33, 21.21], [-14.05, 0.34, 23.03], [-12.55, 3.94, 22.99], [-8.55, 2.18, 41.34], [-9.36, 0.81, 41.01], [-7.75, 0.81, 41.01], [-10.11, 2.28, 40.46], [-7.0, 2.28, 40.46], [-8.55, 3.28, 40.01], [-8.55, 4.92, 39.92], [-7.1, 0.76, 39.42], [-10.01, 0.76, 39.41], [-7.69, 2.34, 38.79], [-9.42, 2.34, 38.78], [-8.55, 0.81, 38.41], [-10.99, 4.89, 38.03], [-6.99, 3.36, 37.65], [-10.12, 3.36, 37.65], [-7.56, 4.96, 37.0], [-9.55, 4.96, 37.0], [-6.12, 0.81, 36.54], [-10.99, 2.51, 36.42], [-9.55, 3.51, 35.96], [-7.56, 3.51, 35.96], [-10.12, 5.08, 35.3], [-6.99, 5.09, 35.29], [-10.98, 3.54, 34.93], [-8.56, 2.49, 34.53], [-9.42, 0.95, 34.17], [-7.69, 0.95, 34.16], [-9.99, 2.53, 33.49], [-7.12, 2.53, 33.5], [-8.55, 3.53, 33.04], [-8.56, 0.07, 32.92], [-7.12, 1.07, 32.46], [-9.99, 1.08, 32.46], [-7.69, 2.65, 31.8], [-9.42, 2.66, 31.79], [-8.55, 1.11, 31.43], [-10.99, 0.06, 31.03], [-6.99, 3.67, 30.66], [-10.12, 3.67, 30.66], [-7.56, 0.09, 29.99], [-9.55, 0.09, 30.0], [-6.12, 1.1, 29.54], [-10.99, 2.79, 29.42], [-9.55, 3.79, 28.94], [-7.57, 3.79, 28.98], [-10.12, 0.24, 28.27], [-7.0, 0.22, 28.33], [-10.99, 3.87, 27.92], [-8.58, 2.78, 27.49], [-9.43, 1.24, 27.08], [-7.71, 1.24, 27.21], [-9.96, 2.82, 26.33], [-7.07, 2.8, 26.58], [-8.45, 3.8, 25.99], [-8.48, 0.33, 25.9], [-6.93, 1.27, 25.61], [-9.93, 1.33, 25.3], [-7.44, 2.77, 24.89], [-9.14, 2.83, 24.67], [-8.29, 1.3, 24.46], [-13.41, 2.18, 41.34], [-14.22, 0.81, 41.01], [-12.61, 0.81, 41.01], [-0.39, 2.28, 40.46], [-11.86, 2.28, 40.46], [-13.41, 3.28, 40.01], [-13.41, 4.92, 39.92], [-11.96, 0.76, 39.42], [-0.29, 0.76, 39.41], [-12.55, 2.34, 38.79], [-14.28, 2.34, 38.78], [-13.42, 0.81, 38.41], [-1.27, 4.89, 38.03], [-11.85, 3.36, 37.65], [-0.39, 3.36, 37.65], [-12.42, 4.96, 37.0], [-14.41, 4.96, 37.0], [-10.98, 0.81, 36.54], [-1.26, 2.51, 36.42], [-14.41, 3.51, 35.96], [-12.42, 3.51, 35.96], [-0.4, 5.08, 35.3], [-11.85, 5.09, 35.29], [-1.26, 3.54, 34.93], [-13.42, 2.49, 34.53], [-14.28, 0.95, 34.17], [-12.55, 0.95, 34.16], [-0.27, 2.53, 33.49], [-11.98, 2.53, 33.5], [-13.41, 3.53, 33.04], [-13.42, 0.07, 32.92], [-11.98, 1.07, 32.46], [-0.27, 1.08, 32.46], [-12.55, 2.65, 31.8], [-14.28, 2.66, 31.79], [-13.41, 1.11, 31.43], [-1.26, 0.06, 31.03], [-11.85, 3.67, 30.66], [-0.4, 3.67, 30.66], [-12.42, 0.09, 29.99], [-14.41, 0.09, 30.0], [-10.98, 1.1, 29.54], [-1.26, 2.79, 29.42], [-14.4, 3.8, 28.98], [-12.42, 3.8, 28.95], [-0.38, 0.24, 28.33], [-11.85, 0.26, 28.27], [-1.26, 3.86, 27.95], [-13.38, 2.81, 27.49], [-14.26, 1.27, 27.2], [-12.54, 1.27, 27.08], [-0.32, 2.85, 26.59], [-11.99, 2.86, 26.35], [-13.51, 3.85, 25.99], [-13.49, 0.38, 25.9], [-12.02, 1.37, 25.32], [-0.46, 1.34, 25.6], [-12.79, 2.89, 24.7], [-14.48, 2.83, 24.93], [-13.67, 1.38, 24.45], [-3.69, 2.18, 41.34], [-4.5, 0.81, 41.01], [-2.89, 0.81, 41.01], [-5.25, 2.28, 40.46], [-2.14, 2.28, 40.46], [-3.69, 3.28, 40.01], [-3.69, 4.92, 39.92], [-2.24, 0.76, 39.42], [-5.15, 0.76, 39.41], [-2.83, 2.34, 38.79], [-4.55, 2.34, 38.78], [-3.69, 0.81, 38.41], [-6.13, 4.89, 38.03], [-2.13, 3.36, 37.65], [-5.25, 3.36, 37.65], [-2.7, 4.96, 37.0], [-4.69, 4.96, 37.0], [-1.26, 0.81, 36.54], [-6.13, 2.51, 36.42], [-4.69, 3.51, 35.96], [-2.7, 3.51, 35.96], [-5.26, 5.08, 35.3], [-2.13, 5.09, 35.29], [-6.12, 3.54, 34.93], [-3.69, 2.49, 34.53], [-4.56, 0.95, 34.17], [-2.83, 0.95, 34.16], [-5.13, 2.53, 33.49], [-2.26, 2.53, 33.5], [-3.69, 3.53, 33.04], [-3.69, 0.07, 32.92], [-2.26, 1.07, 32.46], [-5.13, 1.08, 32.46], [-2.83, 2.65, 31.8], [-4.56, 2.66, 31.79], [-3.69, 1.11, 31.43], [-6.13, 0.06, 31.03], [-2.13, 3.67, 30.66], [-5.26, 3.67, 30.66], [-2.7, 0.09, 29.99], [-4.69, 0.09, 30.0], [-1.26, 1.1, 29.54], [-6.13, 2.79, 29.42], [-4.7, 3.79, 28.99], [-2.69, 3.79, 28.99], [-5.27, 0.22, 28.34], [-2.12, 0.23, 28.33], [-6.13, 3.85, 27.95], [-3.7, 2.79, 27.63], [-4.54, 1.25, 27.26], [-2.84, 1.26, 27.26], [-5.11, 2.81, 26.59], [-2.29, 2.83, 26.59], [-3.7, 3.82, 26.09], [-3.69, 0.35, 26.04], [-2.21, 1.32, 25.61], [-5.17, 1.29, 25.61], [-2.85, 2.82, 24.89], [-4.58, 2.82, 24.9], [-3.69, 1.3, 24.57]], "relaxed_positions_A": [[-9.11, 2.21, 7.21], [-10.93, 1.21, 6.66], [-10.93, 0.01, 8.54], [-9.11, 3.87, 8.6], [-9.11, 2.57, 10.43], [-10.94, 1.28, 10.41], [-10.94, 0.0, 12.23], [-9.11, 3.87, 12.23], [-9.11, 2.58, 14.05], [-10.94, 1.29, 14.05], [-10.94, 0.0, 15.88], [-9.11, 3.87, 15.88], [-9.11, 2.58, 17.7], [-10.94, 1.29, 17.7], [-10.94, -0.01, 19.52], [-9.13, 3.87, 19.48], [-9.19, 2.56, 21.26], [-10.96, 1.28, 21.36], [-10.92, 0.26, 23.42], [-9.34, 3.9, 23.01], [-5.47, 2.21, 7.21], [-7.29, 1.21, 6.66], [-7.29, 0.01, 8.54], [-5.47, 3.87, 8.6], [-5.47, 2.57, 10.43], [-7.29, 1.28, 10.41], [-7.29, 0.0, 12.23], [-5.47, 3.87, 12.23], [-5.47, 2.58, 14.05], [-7.29, 1.29, 14.05], [-7.29, 0.0, 15.88], [-5.47, 3.87, 15.88], [-5.47, 2.58, 17.7], [-7.29, 1.29, 17.7], [-7.28, 5.13, 19.48], [-5.48, 3.84, 19.61], [-5.59, 2.54, 21.55], [-7.36, 1.27, 21.24], [-7.74, 0.24, 23.1], [-5.95, 3.61, 23.6], [-1.82, 2.21, 7.21], [-3.64, 1.21, 6.66], [-3.64, 0.01, 8.54], [-1.82, 3.87, 8.6], [-1.82, 2.57, 10.43], [-3.64, 1.28, 10.41], [-3.65, 0.0, 12.23], [-1.82, 3.87, 12.23], [-1.82, 2.58, 14.05], [-3.65, 1.29, 14.05], [-3.65, 0.0, 15.88], [-1.82, 3.87, 15.88], [-1.82, 2.58, 17.7], [-3.65, 1.29, 17.7], [-3.67, 5.15, 19.51], [-1.84, 3.87, 19.56], [-1.83, 2.6, 21.43], [-3.68, 1.32, 21.29], [-3.21, 0.34, 23.13], [-1.71, 3.78, 23.39], [-12.76, 2.21, 7.21], [-14.58, 1.21, 6.66], [-14.58, 0.01, 8.54], [-12.76, 3.87, 8.6], [-12.76, 2.57, 10.43], [-14.58, 1.28, 10.41], [-14.58, 0.0, 12.23], [-12.76, 3.87, 12.23], [-12.76, 2.58, 14.05], [-14.58, 1.29, 14.05], [-14.58, 0.0, 15.88], [-12.76, 3.87, 15.88], [-12.76, 2.58, 17.7], [-14.58, 1.29, 17.7], [-0.02, 5.15, 19.49], [-12.77, 3.88, 19.49], [-12.72, 2.57, 21.27], [-14.59, 1.32, 21.25], [-14.11, 0.29, 23.08], [-12.55, 3.93, 23.02], [-8.51, 2.22, 41.43], [-9.32, 0.85, 41.1], [-7.71, 0.85, 41.1], [-10.07, 2.32, 40.55], [-6.96, 2.32, 40.55], [-8.51, 3.31, 40.1], [-8.51, 4.96, 40.01], [-7.06, 0.8, 39.51], [-9.97, 0.8, 39.51], [-7.65, 2.38, 38.88], [-9.37, 2.38, 38.88], [-8.51, 0.85, 38.5], [-10.95, 4.93, 38.13], [-6.95, 3.4, 37.74], [-10.08, 3.4, 37.74], [-7.52, 5.0, 37.09], [-9.51, 5.0, 37.09], [-6.08, 0.85, 36.64], [-10.95, 2.55, 36.51], [-9.51, 3.55, 36.06], [-7.52, 3.55, 36.05], [-10.08, 5.12, 35.39], [-6.95, 5.13, 35.39], [-10.94, 3.58, 35.02], [-8.52, 2.53, 34.62], [-9.38, 0.99, 34.26], [-7.65, 0.99, 34.25], [-9.95, 2.57, 33.59], [-7.08, 2.56, 33.59], [-8.51, 3.57, 33.13], [-8.52, 0.11, 33.01], [-7.08, 1.11, 32.56], [-9.95, 1.12, 32.55], [-7.65, 2.69, 31.89], [-9.38, 2.7, 31.89], [-8.51, 1.15, 31.52], [-10.95, 0.1, 31.12], [-6.95, 3.71, 30.76], [-10.08, 3.71, 30.75], [-7.52, 0.13, 30.09], [-9.51, 0.13, 30.09], [-6.08, 1.14, 29.63], [-10.95, 2.83, 29.51], [-9.5, 3.83, 29.03], [-7.53, 3.84, 29.06], [-10.08, 0.27, 28.36], [-6.97, 0.25, 28.41], [-10.94, 3.89, 28.02], [-8.55, 2.79, 27.53], [-9.38, 1.23, 27.15], [-7.66, 1.24, 27.27], [-9.93, 2.81, 26.39], [-7.03, 2.8, 26.65], [-8.41, 3.8, 26.03], [-8.42, 0.34, 25.96], [-6.88, 1.28, 25.67], [-9.87, 1.32, 25.37], [-7.41, 2.77, 24.93], [-9.12, 2.82, 24.73], [-8.25, 1.3, 24.49], [-13.37, 2.22, 41.43], [-14.18, 0.85, 41.1], [-12.57, 0.85, 41.1], [-0.35, 2.32, 40.55], [-11.82, 2.32, 40.55], [-13.37, 3.31, 40.1], [-13.37, 4.96, 40.01], [-11.92, 0.8, 39.51], [-0.25, 0.8, 39.51], [-12.51, 2.38, 38.88], [-14.24, 2.38, 38.88], [-13.38, 0.85, 38.5], [-1.23, 4.93, 38.13], [-11.81, 3.4, 37.74], [-0.35, 3.4, 37.74], [-12.38, 5.0, 37.09], [-14.37, 5.0, 37.09], [-10.94, 0.85, 36.64], [-1.22, 2.55, 36.51], [-14.37, 3.55, 36.06], [-12.38, 3.55, 36.05], [-0.36, 5.12, 35.39], [-11.81, 5.13, 35.39], [-1.22, 3.58, 35.02], [-13.38, 2.53, 34.62], [-14.24, 0.99, 34.26], [-12.51, 0.99, 34.25], [-0.23, 2.57, 33.59], [-11.94, 2.56, 33.59], [-13.37, 3.57, 33.13], [-13.38, 0.11, 33.01], [-11.94, 1.11, 32.56], [-0.23, 1.12, 32.55], [-12.51, 2.69, 31.89], [-14.24, 2.7, 31.89], [-13.37, 1.15, 31.52], [-1.22, 0.1, 31.12], [-11.81, 3.71, 30.76], [-0.36, 3.71, 30.75], [-12.38, 0.13, 30.09], [-14.37, 0.13, 30.09], [-10.94, 1.14, 29.63], [-1.22, 2.83, 29.51], [-14.36, 3.84, 29.07], [-12.39, 3.83, 29.03], [-0.34, 0.26, 28.42], [-11.81, 0.27, 28.36], [-1.21, 3.87, 28.04], [-13.32, 2.81, 27.55], [-14.22, 1.25, 27.28], [-12.5, 1.25, 27.15], [-0.28, 2.83, 26.69], [-11.92, 2.82, 26.41], [-13.45, 3.82, 26.06], [-13.45, 0.37, 25.96], [-11.98, 1.33, 25.37], [-0.43, 1.31, 25.67], [-12.72, 2.84, 24.75], [-14.37, 2.76, 25.05], [-13.63, 1.34, 24.5], [-3.65, 2.22, 41.43], [-4.46, 0.85, 41.1], [-2.85, 0.85, 41.1], [-5.21, 2.32, 40.55], [-2.1, 2.32, 40.55], [-3.65, 3.31, 40.1], [-3.65, 4.96, 40.01], [-2.2, 0.8, 39.51], [-5.11, 0.8, 39.51], [-2.79, 2.38, 38.88], [-4.51, 2.38, 38.88], [-3.65, 0.85, 38.5], [-6.09, 4.93, 38.13], [-2.09, 3.4, 37.74], [-5.21, 3.4, 37.74], [-2.66, 5.0, 37.09], [-4.65, 5.0, 37.09], [-1.22, 0.85, 36.64], [-6.08, 2.55, 36.51], [-4.65, 3.55, 36.06], [-2.66, 3.55, 36.05], [-5.22, 5.12, 35.39], [-2.09, 5.13, 35.39], [-6.08, 3.58, 35.02], [-3.65, 2.53, 34.62], [-4.52, 0.99, 34.26], [-2.79, 0.99, 34.25], [-5.09, 2.57, 33.59], [-2.22, 2.56, 33.59], [-3.65, 3.57, 33.13], [-3.65, 0.11, 33.01], [-2.22, 1.11, 32.56], [-5.09, 1.12, 32.55], [-2.79, 2.69, 31.89], [-4.52, 2.7, 31.89], [-3.65, 1.15, 31.52], [-6.08, 0.1, 31.12], [-2.09, 3.71, 30.76], [-5.22, 3.71, 30.75], [-2.66, 0.13, 30.09], [-4.65, 0.13, 30.09], [-1.22, 1.14, 29.63], [-6.08, 2.83, 29.51], [-4.66, 3.83, 29.06], [-2.66, 3.83, 29.06], [-5.23, 0.25, 28.41], [-2.08, 0.26, 28.41], [-6.1, 3.86, 28.03], [-3.66, 2.81, 27.66], [-4.51, 1.25, 27.31], [-2.8, 1.26, 27.31], [-5.07, 2.81, 26.64], [-2.25, 2.83, 26.64], [-3.66, 3.82, 26.13], [-3.65, 0.36, 26.07], [-2.18, 1.33, 25.65], [-5.14, 1.3, 25.65], [-2.81, 2.83, 24.93], [-4.54, 2.81, 24.95], [-3.65, 1.31, 24.59]], "largest_force_eV_per_A": 0.175}, "run_times": ["structure search with the learned potential PET-MAD and D3 (260 atoms): 639 s on 16 vCPUs (AMD EPYC).", "r²SCAN+rVV10 potentials and edges of a bulk crystal in our DFT code, 2 runs (2 to 12 atoms): 4 to 5 s each on 16 vCPUs (AMD EPYC, Intel Xeon).", "HSE06 band edges of a bulk crystal in our DFT code, 2 runs (2 to 12 atoms): 7 to 9 s each on 16 vCPUs (AMD EPYC, Intel Xeon).", "r²SCAN+rVV10 relaxation of a slab in our DFT code, 3 runs (80 to 260 atoms): 97 to 1,345 s each on 16 vCPUs (AMD EPYC).", "r²SCAN+rVV10 single point of a slab in our DFT code, 3 runs (80 to 260 atoms): 37 to 207 s each on 16 vCPUs (AMD EPYC)."]}